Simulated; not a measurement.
{"series": "Adsorption of HfCl4 on hydroxylated HfO₂, beyond DFT", "what_changes": "its form and face", "about": "These values are gathered from the members' own records, and the series may have further members that aren't given here. A pair of members is compared in the methods that have both. The methods disagree on it if two put it in opposite orders, each by more than any stated margin, and it's otherwise too close to tell if one is within that margin. Signs are counted likewise. A percentage is null where the mean size is within the margin. Agreement between methods doesn't show that they're right.", "quantities": [{"quantity": "adsorption energy, in eV", "methods_and_checks": ["Plane-wave PAW DFT, with one adsorbate in a periodic slab's cell. A learned potential proposed the poses, r²SCAN+rVV10 relaxed the best, and the other functionals took its lowest structure, which they relaxed again on metals and left as it was elsewhere, so another form may be lower in them. Each value is for the lowest structure found in which the adsorbate stays whole, counted from the clean slab and the free adsorbate, and is negative for binding. A member that reacted in every start, or in effect in its lowest structure, is missing. Reactions weren't searched for and no barrier was calculated, so a member with no remark on a lower product may be only metastable too. Members can also differ in their cell, as each one's coverage shows, and unlike surfaces in their slab's thickness and in how fully they're ended. The methods beyond DFT are single points on r²SCAN+rVV10's structures. The RPA takes the whole slab and PBEsol's orbitals, and rSE adds renormalised single excitations. A CCSD(T)-corrected value is RPA+rSE's on the slab, or failing that r²SCAN+rVV10's, plus CCSD(T)'s difference from it on a capped cluster."], "members": [{"member": "hydroxylated monoclinic HfO₂(-111), with 2.3 terminal OH and 2.3 bridging OH per nm²", "note": "0.8 per nm²; Hf bonded to the surface's O at 2.01 Å, hydrogen-bonded, with 1 Hf–Cl bond much stretched, with 1 Hf–O bond of the slab opened; the search also met a lower product of a reaction, at -3.20 eV in r²SCAN+rVV10; in r²SCAN+rVV10 its class is unchecked against measurements; its own record has a doubt; in RPA+rSE its class is unchecked against measurements", "RPA+rSE": -3.17, "RPA": -2.97, "r²SCAN+rVV10": -3.18, "rev-vdW-DF2": -2.65, "RPBE-D3": -2.37, "HSE06-D3": -3.42, "ωB97M-V": -3.36}, {"member": "hydroxylated monoclinic HfO₂(001), with 7.6 bridging OH per nm²", "note": "0.9 per nm²; Hf bonded to the surface's O at 2.05 Å, hydrogen-bonded, with 1 Hf–Cl bond much stretched; in r²SCAN+rVV10 its class is unchecked against measurements; its own record has a doubt; in RPA+rSE its class is unchecked against measurements", "RPA+rSE": -2.95, "RPA": -2.65, "r²SCAN+rVV10": -2.85, "rev-vdW-DF2": -2.35, "RPBE-D3": -1.93, "HSE06-D3": -3.06, "ωB97M-V": -3.08}, {"member": "amorphous HfO₂ with 6.7 OH per nm²", "note": "0.8 per nm²; Hf bonded to the surface's O at 2.13 Å, hydrogen-bonded, reaching below the outermost atoms; in r²SCAN+rVV10 its class is unchecked against measurements; in RPA+rSE its class is unchecked against measurements", "RPA+rSE": -2.87, "RPA": -2.64, "r²SCAN+rVV10": -2.85, "rev-vdW-DF2": -2.36, "RPBE-D3": -2.17, "HSE06-D3": -3.03, "ωB97M-V": -3.01}], "agreement": {"margin": 0.05, "all methods": {"on_each_member's_sign": {"agree": 3, "disagree": 0}, "on_each_pair's_order": {"agree": 2, "disagree": 1}}, "RPA against RPA+rSE": {"on_each_member's_sign": {"agree": 3, "disagree": 0}, "on_each_pair's_order": {"agree": 2, "disagree": 0, "too_close_to_tell": 1}, "mean_difference": 0.243, "mean_absolute_difference_as_percent_of_the_mean_size": 8.1, "mean_absolute_difference_in_changes_between_members_as_percent_of_their_mean_size": 33.3}, "r²SCAN+rVV10 against RPA+rSE": {"on_each_member's_sign": {"agree": 3, "disagree": 0}, "on_each_pair's_order": {"agree": 2, "disagree": 0, "too_close_to_tell": 1}, "mean_difference": 0.0367, "mean_absolute_difference_as_percent_of_the_mean_size": 1.4, "mean_absolute_difference_in_changes_between_members_as_percent_of_their_mean_size": 36.7}, "rev-vdW-DF2 against RPA+rSE": {"on_each_member's_sign": {"agree": 3, "disagree": 0}, "on_each_pair's_order": {"agree": 2, "disagree": 0, "too_close_to_tell": 1}, "mean_difference": 0.543, "mean_absolute_difference_as_percent_of_the_mean_size": 18.1, "mean_absolute_difference_in_changes_between_members_as_percent_of_their_mean_size": 30.0}, "RPBE-D3 against RPA+rSE": {"on_each_member's_sign": {"agree": 3, "disagree": 0}, "on_each_pair's_order": {"agree": 2, "disagree": 1}, "mean_difference": 0.84, "mean_absolute_difference_as_percent_of_the_mean_size": 28.0, "mean_absolute_difference_in_changes_between_members_as_percent_of_their_mean_size": 106.7}, "HSE06-D3 against RPA+rSE": {"on_each_member's_sign": {"agree": 3, "disagree": 0}, "on_each_pair's_order": {"agree": 2, "disagree": 0, "too_close_to_tell": 1}, "mean_difference": -0.173, "mean_absolute_difference_as_percent_of_the_mean_size": 5.8, "mean_absolute_difference_in_changes_between_members_as_percent_of_their_mean_size": 46.7}, "ωB97M-V against RPA+rSE": {"on_each_member's_sign": {"agree": 3, "disagree": 0}, "on_each_pair's_order": {"agree": 3, "disagree": 0}, "mean_difference": -0.153, "mean_absolute_difference_as_percent_of_the_mean_size": 5.1, "mean_absolute_difference_in_changes_between_members_as_percent_of_their_mean_size": 20.0}}}]}